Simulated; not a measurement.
{"series": "Tensile strength of the Σ3 (112)[1-10] symmetric tilt boundary in CsCl type crystals", "what_changes": "the crystal", "about": "These values are gathered from the members' own records, and the series may have further members that aren't given here. A pair of members is compared in the methods that have both. The methods disagree on it if two put it in opposite orders, each by more than any stated margin, and it's otherwise too close to tell if one is within that margin. Signs are counted likewise. A percentage is null where the mean size is within the margin. Agreement between methods doesn't show that they're right.", "quantities": [{"quantity": "the ideal tensile strength, in GPa", "methods_and_checks": ["Plane-wave PAW DFT in VASP 6.6.1 (our patched build, which its runs name), at 0 K, without vibrations or spin–orbit coupling. A periodic bicrystal is stretched along its boundaries' normal, with its width held at the bulk's and no shear strain, and its atoms are relaxed at each step. The strength is the highest normal stress on that path. r²SCAN, PBEsol and RPBE each have a path of their own, on their own lattice and with their own random shaking. The cell is too small for a crack or a dislocation to start locally, so this is an ideal strength, far above a real one. In our tests, other shaking and a finer k-mesh changed 15 strengths of six boundaries by a median 2%, but one by over 10% (Cu with Bi), and moved Cu's stresses before the peak by up to 9% of its strength, and Al's by about 5%. Merely rerunning an Ir boundary that rearranges changed its strength by up to 12%. Doubling the cell's narrow side lowered the strength of Mo's Σ5 (310) by 11%, and made the Σ3 (111) of Mo and W give way sooner too, but didn't change that of NiAl's Σ5 (310). A second code, our DFT code, with the unstretched cell's height and shear relaxed, gave seven r²SCAN strengths from 5% lower to 0.5% higher. Ideal strengths of grain boundaries have no lab check, as real ones fail from flaws at far lower stresses."], "members": [{"member": "CoAl"}, {"member": "IrAl", "r²SCAN": 30.9, "PBEsol": 29.9, "RPBE": 26.1}, {"member": "NiAl", "r²SCAN": 25.3, "PBEsol": 23.5, "RPBE": 20.3}]}, {"quantity": "its change from that of the perfect crystal, or of the weaker grain where they differ, in per cent", "methods_and_checks": ["Plane-wave PAW DFT in VASP 6.6.1 (our patched build, which its runs name), at 0 K, without vibrations or spin–orbit coupling. A periodic bicrystal is stretched along its boundaries' normal, with its width held at the bulk's and no shear strain, and its atoms are relaxed at each step. The strength is the highest normal stress on that path. r²SCAN, PBEsol and RPBE each have a path of their own, on their own lattice and with their own random shaking. The cell is too small for a crack or a dislocation to start locally, so this is an ideal strength, far above a real one. In our tests, other shaking and a finer k-mesh changed 15 strengths of six boundaries by a median 2%, but one by over 10% (Cu with Bi), and moved Cu's stresses before the peak by up to 9% of its strength, and Al's by about 5%. Merely rerunning an Ir boundary that rearranges changed its strength by up to 12%. Doubling the cell's narrow side lowered the strength of Mo's Σ5 (310) by 11%, and made the Σ3 (111) of Mo and W give way sooner too, but didn't change that of NiAl's Σ5 (310). A second code, our DFT code, with the unstretched cell's height and shear relaxed, gave seven r²SCAN strengths from 5% lower to 0.5% higher. Ideal strengths of grain boundaries have no lab check, as real ones fail from flaws at far lower stresses."], "members": [{"member": "CoAl"}, {"member": "IrAl", "r²SCAN": -12.0, "PBEsol": -13.0, "RPBE": -12.1}, {"member": "NiAl", "r²SCAN": -14.6, "PBEsol": -16.1, "RPBE": -14.0}]}]}